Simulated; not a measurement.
{"series": "The 180° wall on (21-30), an IDB* with a kink every 2½ cells, whose step moves those kinks, in AlN with about 21% of its Al replaced, in arrangement 3", "what_changes": "the guests", "about": "These values are gathered from the members' own records, and the series may have further members that aren't given here. A pair of members is compared in the methods that have both. The methods disagree on it if two put it in opposite orders, each by more than any stated margin, and it's otherwise too close to tell if one is within that margin. Signs are counted likewise. A percentage is null where the mean size is within the margin. Agreement between methods doesn't show that they're right.", "quantities": [{"quantity": "the wall's energy, in mJ/m²", "methods_and_checks": ["Plane-wave PAW DFT at 0 K in the DFT code. The structures are r²SCAN+rVV10's, and the other methods are single points on those, scaled to their own lattices. No directly measured wall energy was found to check these against."], "members": [{"member": "B", "r²SCAN+rVV10": 295.0, "r²SCAN": 273.0, "PBEsol": 303.0, "LDA": 330.0, "HSE06": 283.0}, {"member": "Sc", "r²SCAN+rVV10": 219.0, "r²SCAN": 210.0, "PBEsol": 209.0, "LDA": 220.0, "HSE06": 208.0}], "agreement": {"margin": 10.0, "all methods": {"on_each_member's_sign": {"agree": 2, "disagree": 0}, "on_each_pair's_order": {"agree": 1, "disagree": 0}}, "r²SCAN against r²SCAN+rVV10": {"on_each_member's_sign": {"agree": 2, "disagree": 0}, "on_each_pair's_order": {"agree": 1, "disagree": 0}, "mean_difference": -15.5, "mean_absolute_difference_as_percent_of_the_mean_size": 6.0, "mean_absolute_difference_in_changes_between_members_as_percent_of_their_mean_size": 17.1}, "PBEsol against r²SCAN+rVV10": {"on_each_member's_sign": {"agree": 2, "disagree": 0}, "on_each_pair's_order": {"agree": 1, "disagree": 0}, "mean_difference": -1.0, "mean_absolute_difference_as_percent_of_the_mean_size": 3.5, "mean_absolute_difference_in_changes_between_members_as_percent_of_their_mean_size": 23.7}, "LDA against r²SCAN+rVV10": {"on_each_member's_sign": {"agree": 2, "disagree": 0}, "on_each_pair's_order": {"agree": 1, "disagree": 0}, "mean_difference": 18.0, "mean_absolute_difference_as_percent_of_the_mean_size": 7.0, "mean_absolute_difference_in_changes_between_members_as_percent_of_their_mean_size": 44.7}, "HSE06 against r²SCAN+rVV10": {"on_each_member's_sign": {"agree": 2, "disagree": 0}, "on_each_pair's_order": {"agree": 1, "disagree": 0}, "mean_difference": -11.5, "mean_absolute_difference_as_percent_of_the_mean_size": 4.5, "mean_absolute_difference_in_changes_between_members_as_percent_of_their_mean_size": 1.3}}}]}